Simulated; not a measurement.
{"subject": "Segregation of Nb to the Σ3 (112)[1-10] symmetric tilt boundary of Cu (fcc)", "series": ["Guests at the Σ3 (112)[1-10] symmetric tilt boundary of Cu (fcc), in which the guest changes", "Nb at the grain boundaries of Cu (fcc), in which the boundary changes", "Nb at the Σ3 (112)[1-10] symmetric tilt boundary of fcc metals, in which the host changes"], "method": "Plane-wave PAW r²SCAN, at a cutoff of 450 eV, with no spin–orbit coupling, zero-point energy or entropy. The periodic cell has 232 sites and one guest for every 0.63 nm² of the boundary, 8.0 Å from its images. Its size is fixed, and its second boundary, whose atoms are held, is 21.3 Å away. The learned potential PET-MAD proposed forms at the boundary from 25 starts. r²SCAN relaxed 7 of those forms, mostly the likeliest to be lowest. The perfect crystal, in a cell of 108 sites, was searched likewise. The starts had the guest both on sites and in holes, and an atom that it replaces goes to the perfect crystal. A guest beside a vacancy wasn't tried, and a large one may lie lower there. Relaxations ran to 0.015 eV/Å, looser than the program's default, on 6 k-points with a Gaussian smearing of 0.25 eV. Each energy is a single point on 21 k-points, at a smearing of 0.15 eV, with a search for lower electronic states, extrapolated to no smearing. In those the program solves a few k-points and interpolates to the rest, which isn't its default, and the search's trials take a coarser mesh. The other cells' meshes are about as dense. The other methods are such single points on r²SCAN's lowest structures, scaled to their own volume of Cu: PBEsol (360 eV, lengths × 0.9964) and RPBE (360 eV, lengths × 1.0269). Neighbours are an element's atoms up to 1.25 times as far as its nearest. A segregation energy is a form's energy less that of the guest's lowest form in the perfect crystal, so a negative one means that the boundary binds it. Whether the guest would dissolve or precipitate isn't tested.", "known_errors": "In our tests on 14 cases in metals, twice the area moved the lowest segregation energy by 0.04 eV on average (6% of the mean size, and at most 0.20 eV), and the change in the work of separation by 0.05 eV on average (5% of the mean size, and at most 0.39 eV). Harder searches on other potentials found a form over 0.05 eV lower, in the bulk or at the boundary, in none of 40 random cases, and on the faces in 1 of 40.", "lab_check": "This sort missed its lab check, of segregation energies in metals. Differences between guests' enthalpies in one metal were off by 0.43 eV, or 139% of their measured size. The median of three of our higher-energy boundaries stood for a polycrystal. Ours is the lowest site's energy at 0 K, while a measurement is made hot, and averages over many sites.", "clean_boundary": {"method": "r²SCAN", "crystal": "fcc", "sigma": 3, "disorientation_deg": 60.0, "energy_J_m2": 0.657, "excess_volume_A": 0.1, "work_of_separation_J_m2": 2.94, "roomiest_hole_radius_A": 1.91, "roomiest_hole_radius_in_the_bulk_A": 1.79, "repeat_in_coincidence_cells": 1, "found_by": "A search of 1,000 trials on interatomic potentials, ranked by the learned PET-MAD, varied the grains' slide, the boundary's number of atoms and its repeat, at the crystal's composition. r²SCAN relaxed the lowest candidates, and this is the lowest of those that ended soundly, or the simplest that ties with it."}, "in_the_perfect_crystal": [{"form": "in place of Cu", "r²SCAN": {"site_without_the_guest": {"neighbours": "12 Cu at a mean 2.53 Å", "Voronoi_volume_A3": 11.4}, "guest_to_neighbours_A": {"Cu": [2.59, 2.59, 2.59, 2.59, 2.6, 2.6, 2.6, 2.6, 2.6, 2.6, 2.6, 2.6]}, "guest_Voronoi_volume_A3": 12.4, "largest_move_of_the_host_A": 0.07, "guest_Bader_charge_e": 1.1}}], "at_the_boundary": [{"form": "in place of Cu, 0.9 Å from the plane", "such_places_per_nm2": 6.39, "r²SCAN": {"site_without_the_guest": {"neighbours": "12 Cu at a mean 2.58 Å", "Voronoi_volume_A3": 12.0}, "guest_to_neighbours_A": {"Cu": [2.54, 2.59, 2.59, 2.6, 2.6, 2.63, 2.63, 2.64, 2.85, 2.86, 2.91, 2.91, 2.97]}, "guest_Voronoi_volume_A3": 13.7, "largest_move_of_the_host_A": 0.41, "guest_Bader_charge_e": 1.17, "segregation_energy_eV": -0.37}}, {"form": "in place of Cu, 1.6 Å from the plane (the roomiest site)", "such_places_per_nm2": 6.39, "r²SCAN": {"site_without_the_guest": {"neighbours": "13 Cu at a mean 2.60 Å", "Voronoi_volume_A3": 12.1}, "guest_to_neighbours_A": {"Cu": [2.57, 2.57, 2.58, 2.58, 2.64, 2.64, 2.67, 2.67, 2.69, 2.7, 2.7, 2.78, 2.78]}, "guest_Voronoi_volume_A3": 12.9, "largest_move_of_the_host_A": 0.14, "guest_Bader_charge_e": 1.12, "segregation_energy_eV": -0.31}}, {"form": "in place of Cu, 3.2 Å from the plane", "such_places_per_nm2": 6.39, "r²SCAN": {"site_without_the_guest": {"neighbours": "13 Cu at a mean 2.61 Å", "Voronoi_volume_A3": 12.0}, "guest_to_neighbours_A": {"Cu": [2.55, 2.55, 2.56, 2.58, 2.59, 2.62, 2.63, 2.75, 2.75, 2.78, 2.78, 2.82, 2.86]}, "guest_Voronoi_volume_A3": 13.1, "largest_move_of_the_host_A": 0.16, "guest_Bader_charge_e": 1.14, "segregation_energy_eV": -0.29}}, {"form": "in place of Cu, on the plane", "such_places_per_nm2": 6.39, "r²SCAN": {"site_without_the_guest": {"neighbours": "11 Cu at a mean 2.51 Å", "Voronoi_volume_A3": 11.7}, "guest_to_neighbours_A": {"Cu": [2.52, 2.59, 2.59, 2.61, 2.61, 2.61, 2.61, 2.61, 2.63, 2.64, 2.64]}, "guest_Voronoi_volume_A3": 13.1, "largest_move_of_the_host_A": 0.25, "guest_Bader_charge_e": 1.13, "segregation_energy_eV": -0.09}}, {"form": "in place of Cu, 2.5 Å from the plane", "such_places_per_nm2": 6.39, "r²SCAN": {"site_without_the_guest": {"neighbours": "11 Cu at a mean 2.51 Å", "Voronoi_volume_A3": 11.7}, "guest_to_neighbours_A": {"Cu": [2.49, 2.55, 2.58, 2.6, 2.6, 2.62, 2.62, 2.64, 2.64, 2.64, 2.64]}, "guest_Voronoi_volume_A3": 13.0, "largest_move_of_the_host_A": 0.2, "guest_Bader_charge_e": 1.13, "segregation_energy_eV": -0.05}}, {"form": "in place of Cu, 3.2 Å from the plane", "such_places_per_nm2": 6.39, "r²SCAN": {"site_without_the_guest": {"neighbours": "12 Cu at a mean 2.52 Å", "Voronoi_volume_A3": 11.3}, "guest_to_neighbours_A": {"Cu": [2.56, 2.56, 2.57, 2.57, 2.58, 2.58, 2.59, 2.59, 2.6, 2.61, 2.61, 2.69]}, "guest_Voronoi_volume_A3": 12.3, "largest_move_of_the_host_A": 0.23, "guest_Bader_charge_e": 1.09, "segregation_energy_eV": 0.08}}, {"form": "in place of Cu, 0.9 Å from the plane (the tightest site)", "such_places_per_nm2": 6.39, "r²SCAN": {"site_without_the_guest": {"neighbours": "12 Cu at a mean 2.51 Å", "Voronoi_volume_A3": 11.0}, "guest_off_that_site_A": 0.33, "guest_to_neighbours_A": {"Cu": [2.54, 2.54, 2.55, 2.56, 2.57, 2.58, 2.58, 2.58, 2.59, 2.6, 2.6, 2.71]}, "guest_Voronoi_volume_A3": 12.2, "largest_move_of_the_host_A": 0.42, "guest_Bader_charge_e": 1.1, "segregation_energy_eV": 0.39}}], "lowest_form": {"segregation_energy_eV": {"r²SCAN": -0.37, "PBEsol": -0.33, "RPBE": -0.26}, "agreement": "The methods agree on the sign. In r²SCAN, PBEsol and RPBE the boundary binds the guest. They span 0.11 eV, or 30% of the largest."}, "cohesion": {"method": "The cell is parted at the weakest cut that was found for the clean boundary (others may be as weak) by 13 Å of vacuum, with a dipole correction, and relaxed. The change in the work of separation is the guest's energy on the faces less that in its lowest form at the boundary (Rice and Wang's measure), so a positive one strengthens it and a negative one embrittles it. This is ideal brittle parting, with no plasticity, and it matters only as far as the guest gathers there. r²SCAN relaxed 3 of the potential's forms on the faces.", "lab_check": "This sort passed its lab check, of the sign of a guest's effect on cohesion in metals. Most of those measurements are loose, and the size of the change is unchecked.", "with_the_guest_in_its_lowest_form_on_or_just_under_either_face": {"form": "in place of Cu, 1.9 Å beneath the outermost plane of a face", "r²SCAN": {"site_without_the_guest": {"neighbours": "12 Cu at a mean 2.52 Å", "Voronoi_volume_A3": 11.2}, "guest_to_neighbours_A": {"Cu": [2.51, 2.51, 2.57, 2.58, 2.58, 2.61, 2.62, 2.62, 2.62, 2.62, 2.66, 2.66]}, "guest_Voronoi_volume_A3": 12.3, "largest_move_of_the_host_A": 0.25, "guest_Bader_charge_e": 1.12, "change_in_work_function_eV": -0.15, "segregation_energy_eV": -0.14}, "change_in_work_of_separation_eV_per_guest": {"r²SCAN": 0.24, "PBEsol": 0.2, "RPBE": 0.13}, "at_this_coverage": {"r²SCAN": {"J_m2": 0.06, "percent_of_the_clean_work": 2.1}}, "agreement": "The methods agree on the sign. In r²SCAN, PBEsol and RPBE it raises the work of separation of the boundary. They span 0.11 eV, or 46% of the largest."}, "with_the_guest_left_where_that_cut_finds_it": {"form": "in place of Cu, 1.0 Å beneath the outermost plane of a face, though open to the vacuum", "r²SCAN": {"site_without_the_guest": {"neighbours": "10 Cu at a mean 2.53 Å", "Voronoi_volume_A3": 14.7}, "guest_to_neighbours_A": {"Cu": [2.54, 2.59, 2.59, 2.59, 2.59, 2.63, 2.63, 2.72, 2.74, 2.75]}, "largest_move_of_the_host_A": 0.27, "guest_Bader_charge_e": 1.08, "change_in_work_function_eV": 0.11, "segregation_energy_eV": 0.05}, "change_in_work_of_separation_eV_per_guest": {"r²SCAN": 0.42, "PBEsol": 0.42, "RPBE": 0.48}, "at_this_coverage": {"r²SCAN": {"J_m2": 0.11, "percent_of_the_clean_work": 3.7}}, "agreement": "The methods agree on the sign. In r²SCAN, PBEsol and RPBE it raises the work of this parting, which isn't the easiest. They span 0.06 eV, or 12% of the largest."}}, "structure": {"about": "The lowest form at the boundary, relaxed in r²SCAN, in Å, from the guest outwards. The boundary is normal to z.", "cell": [[5.057, 6.193, 0.0], [-5.057, 6.193, 0.0], [0.0, 0.0, 42.538]], "atoms": "Nb 0.00 0.00 0.00; Cu 0.01 2.28 -1.13; Cu -1.29 -2.25 -0.09; Cu -2.57 -0.10 0.34; Cu 1.30 -2.24 -0.09; Cu 2.58 -0.10 0.34; Cu -1.28 1.96 1.21; Cu 1.28 1.96 1.21; Cu 0.00 -1.64 -2.07; Cu -1.25 -0.12 2.56; Cu 1.26 -0.12 2.56; Cu -1.22 0.57 -2.58; Cu 1.23 0.57 -2.58; Cu 0.00 -2.20 1.99; Cu -2.49 2.01 -0.99; Cu 2.50 2.01 -0.99; Cu -2.51 -1.46 -2.00; Cu 2.52 -1.46 -2.01; Cu 0.00 1.91 3.38; Cu -2.51 -2.19 2.01; Cu 2.52 -2.19 2.01; Cu -1.26 4.04 -0.07; Cu 1.27 4.04 -0.07; Cu 0.00 -4.11 -1.04; Cu 0.00 2.65 -3.47; Cu 0.00 4.00 2.01; Cu -1.26 -1.50 -4.17; Cu -3.80 -0.14 2.59; Cu 1.27 -1.50 -4.17; Cu 3.81 -0.14 2.59; Cu -3.78 0.59 -2.58; Cu 3.79 0.59 -2.58; Cu -1.25 -4.30 1.21; Cu 1.25 -4.30 1.21; Cu -2.53 1.90 3.39; Cu 2.54 1.90 3.39; Cu 0.01 -0.17 4.79; Cu -1.25 -2.22 4.14; Cu 1.26 -2.22 4.14; Cu 0.01 0.57 -4.84; Cu -2.52 2.64 -3.38; Cu 2.53 2.64 -3.38; Cu 0.00 -3.62 -3.46; Cu 0.01 4.72 -2.04; Cu -2.52 -0.17 4.80; Cu 2.53 -0.17 4.80; Cu -2.52 0.58 -4.81; Cu 2.53 0.58 -4.81; Cu 0.00 -4.29 3.40; Cu -3.78 -1.48 -4.15; Cu 3.79 -1.48 -4.15; Cu -1.26 3.96 4.14; Cu 1.27 3.97 4.14; Cu -1.25 1.88 5.56; Cu 1.27 1.88 5.56; Cu 0.00 6.14 0.21; Cu -1.27 2.64 -5.60; Cu 1.28 2.64 -5.60; Cu 0.01 -1.48 -6.33; Cu 0.01 -2.25 6.30; Cu -1.26 -3.56 -5.60; Cu 1.27 -3.56 -5.60; Cu -2.52 -1.48 -6.33; Cu 2.54 -1.48 -6.33; Cu -1.25 -0.20 7.00; Cu 1.27 -0.20 7.00; Cu -2.52 -2.25 6.30; Cu 2.54 -2.25 6.30; Cu -1.26 -4.31 5.57; Cu 1.27 -4.31 5.57; Cu -1.26 0.58 -7.03; Cu 1.28 0.58 -7.03; Cu 0.01 3.94 6.30; Cu 0.01 -5.64 -4.84; Cu 0.01 6.02 4.81; Cu 0.01 4.70 -6.32; Cu -3.78 -0.20 7.01; Cu 0.01 1.86 7.75; Cu 3.80 -0.20 7.01; Cu -3.79 0.58 -7.02; Cu 3.80 0.58 -7.02; Cu 0.01 2.64 -7.78; Cu -2.52 1.86 7.74; Cu 2.54 1.86 7.75; Cu 0.01 -3.55 -7.78; Cu -2.52 2.65 -7.78; Cu 2.54 2.65 -7.78; Cu -1.25 -1.48 -8.50; Cu 1.27 -1.48 -8.50; Cu -1.25 -2.28 8.47; Cu 1.27 -2.28 8.48; Cu 0.01 -4.34 7.74; Cu 0.01 -0.22 9.19; Cu 0.01 0.58 -9.22; Cu -1.25 3.92 8.47; Cu 1.27 3.92 8.47; Cu -3.78 -1.48 -8.50; Cu 3.80 -1.48 -8.50; Cu -2.52 -0.22 9.19; Cu 2.54 -0.22 9.19; Cu -2.52 0.58 -9.22; Cu 2.54 0.58 -9.22; Cu -1.25 1.83 9.93; Cu 1.28 1.83 9.93; Cu -1.25 2.65 -9.97; Cu 1.28 2.65 -9.97; Cu -1.25 -3.54 -9.96; Cu 1.28 -3.54 -9.96; Cu 0.01 -1.48 -10.68; Cu 0.01 -5.61 -9.22; Cu 0.01 -2.30 10.66; Cu -1.25 -4.36 9.93; Cu 1.27 -4.36 9.93; Cu 0.01 5.97 9.19; Cu -2.52 -1.48 -10.68; Cu 2.54 -1.48 -10.68; Cu -2.52 -2.30 10.65; Cu 2.54 -2.30 10.65; Cu 0.01 3.89 10.65; Cu -1.25 -0.25 11.37; Cu 1.28 -0.25 11.37; Cu -1.25 0.59 -11.40; Cu 1.28 0.59 -11.40; Cu 0.01 4.72 -10.68; Cu -3.78 -0.25 11.37; Cu 3.80 -0.25 11.37; Cu -3.78 0.59 -11.41; Cu 3.80 0.59 -11.41; Cu 0.01 1.81 12.12; Cu 0.01 2.65 -12.16; Cu -2.52 1.81 12.12; Cu 2.54 1.81 12.12; Cu 0.01 -3.54 -12.15; Cu -2.52 2.65 -12.16; Cu 2.54 2.65 -12.16; Cu 0.01 -4.38 12.12; Cu -1.25 -1.48 -12.85; Cu 1.28 -1.48 -12.85; Cu -1.25 -2.33 12.83; Cu 1.28 -2.33 12.83; Cu -1.25 3.87 12.83; Cu 1.28 3.87 12.83; Cu -3.78 -1.48 -12.85; Cu 3.81 -1.48 -12.85; Cu 0.02 -0.27 13.54; Cu 0.02 0.60 -13.59; Cu -2.51 -0.27 13.54; Cu 2.54 -0.27 13.54; Cu -2.51 0.59 -13.59; Cu 2.54 0.59 -13.59; Cu -1.25 1.79 14.32; Cu 1.28 1.79 14.31; Cu -1.25 2.65 -14.36; Cu 1.28 2.65 -14.36; Cu 0.02 -5.60 -13.59; Cu 0.01 5.93 13.54; Cu -1.25 -3.54 -14.36; Cu 1.28 -3.54 -14.36; Cu -1.25 -4.41 14.32; Cu 1.28 -4.41 14.32; Cu 0.02 -1.48 -15.01; Cu 0.02 -2.36 15.00; Cu -2.51 -1.48 -15.01; Cu 2.55 -1.48 -15.01; Cu -2.51 -2.36 15.00; Cu 2.55 -2.35 15.00; Cu 0.02 3.84 15.00; Cu 0.02 4.72 -15.01; Cu -1.25 -0.29 15.71; Cu 1.28 -0.29 15.71; Cu -1.25 0.60 -15.77; Cu 1.28 0.60 -15.77; Cu -3.78 -0.29 15.71; Cu 3.81 -0.29 15.71; Cu -3.77 0.60 -15.77; Cu 3.81 0.60 -15.77; Cu 0.02 1.76 16.54; Cu 0.02 2.64 -16.60; Cu -2.51 1.76 16.54; Cu 2.55 1.76 16.54; Cu 0.02 -3.55 -16.60; Cu -2.51 2.64 -16.60; Cu 2.55 2.64 -16.60; Cu 0.02 -4.43 16.54; Cu -1.24 -1.49 -17.14; Cu 1.28 -1.49 -17.14; Cu -1.25 -2.39 17.15; Cu 1.28 -2.39 17.15; Cu -3.77 -1.49 -17.14; Cu -1.25 3.81 17.16; Cu 3.81 -1.49 -17.14; Cu 1.28 3.81 17.16; Cu 0.02 -0.32 17.86; Cu 0.02 0.57 -17.95; Cu -2.51 -0.32 17.86; Cu 2.55 -0.32 17.86; Cu -2.51 0.57 -17.95; Cu 2.55 0.57 -17.95; Cu 0.02 5.88 17.86; Cu 0.02 -5.62 -17.95; Cu -1.25 1.70 18.83; Cu 1.28 1.70 18.83; Cu -1.24 2.55 -18.91; Cu 1.29 2.55 -18.91; Cu 0.02 -1.56 -19.21; Cu -1.24 -3.65 -18.92; Cu 1.28 -3.65 -18.91; Cu -1.25 -4.49 18.83; Cu 1.28 -4.49 18.83; Cu 0.02 -2.37 19.27; Cu -2.51 -1.56 -19.21; Cu 2.55 -1.56 -19.21; Cu -2.51 -2.37 19.27; Cu 2.55 -2.37 19.27; Cu 0.02 3.83 19.27; Cu 0.02 4.63 -19.21; Cu -1.24 0.39 -20.13; Cu 1.28 0.39 -20.13; Cu 0.02 -0.01 20.24; Cu -2.51 -0.01 20.24; Cu 2.55 -0.01 20.24; Cu -3.77 0.39 -20.13; Cu 3.81 0.39 -20.13; Cu -5.04 -0.01 20.24; Cu -1.25 -1.87 -21.23; Cu 1.28 -1.87 -21.23; Cu 0.02 2.22 21.26; Cu -2.51 2.22 21.26; Cu 2.55 2.22 21.26; Cu 0.02 -3.97 21.26; Cu -1.25 4.32 -21.23; Cu 1.28 4.32 -21.23"}, "run_times": ["relaxations with the learned potential PET-MAD, which propose the guest's sites, 3 runs (108 to 232 atoms): 145 to 517 s each on 16 vCPUs (AMD EPYC, Intel Xeon).", "r²SCAN relaxation, 4 runs (108 to 109 atoms): 95 to 904 s each on 8 vCPUs (AMD EPYC, Intel Xeon).", "r²SCAN single point, with a search for lower electronic states, in the DFT code, 2 runs (108 atoms): 354 to 705 s each on 16 vCPUs (AMD EPYC, Intel Xeon).", "PBEsol stresses of the perfect crystal, for its lattice, in the DFT code (1 atoms): 4 s on 16 vCPUs (AMD EPYC).", "PBEsol single point, with a search for lower electronic states, in the DFT code, 2 runs (108 atoms): 319 to 632 s each on 8 vCPUs (AMD EPYC, AMD EPYC 9755).", "RPBE stresses of the perfect crystal, for its lattice, in the DFT code (1 atoms): 5 s on 16 vCPUs (AMD EPYC).", "RPBE single point, with a search for lower electronic states, in the DFT code, 2 runs (108 atoms): 466 to 696 s each on 8 vCPUs (AMD EPYC, Intel Xeon).", "r²SCAN relaxation, 2 runs (232 atoms): 412 to 941 s each on 16 vCPUs (AMD EPYC, Intel Xeon).", "r²SCAN relaxation, 7 runs (232 atoms): 483 to 1,084 s each on 32 vCPUs (AMD EPYC, Intel Xeon).", "r²SCAN single point, with a search for lower electronic states, in the DFT code, 2 runs (232 atoms): 106 to 165 s each on one H200.", "r²SCAN single point, with a search for lower electronic states, in the DFT code, 10 runs (232 atoms): 72 to 136 s each on one H100.", "PBEsol single point, with a search for lower electronic states, in the DFT code, 4 runs (232 atoms): 48 to 63 s each on one H100.", "PBEsol single point, with a search for lower electronic states, in the DFT code (232 atoms): 39 s on one H200.", "RPBE single point, with a search for lower electronic states, in the DFT code, 3 runs (232 atoms): 55 to 91 s each on one H100.", "RPBE single point, with a search for lower electronic states, in the DFT code, 2 runs (232 atoms): 42 to 58 s each on one H200.", "r²SCAN relaxation (232 atoms): 22 s on one H200.", "r²SCAN relaxation, 4 runs (232 atoms): 32 to 70 s each on one H100."]}